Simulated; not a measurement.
{"formula": "ScAu8Zn4", "space_group": "I4/mmm", "property": "Bader charges", "method": {"name": "r²SCAN, with Bader's analysis of the density", "program": "our DFT code", "known_error": "In our tests on over 100 crystals, our DFT code's and VASP's mean charges of an element differed by 0.01 e in the median, and by about 0.3 e at most, in perchlorates, where our DFT code's match a calculation with all the electrons."}, "notes": ["A Bader charge is not an oxidation state: in a salt it's usually smaller, and in an alloy it also counts how the atoms share the space.", "Our own script averages the atoms' charges, and gives any maximum of the density on a bond between two like atoms of a non-metal or metalloid to those atoms.", "Electrons between the atoms, as in an electride, count as an atom's unless the density has a maximum there.", "The values leave out spin–orbit coupling."], "values": {"mean_charges_e": {"Sc": 1.76, "Au": -0.51, "Zn": 0.58}, "mean_basin_volumes_Å3": {"Sc": 11.9, "Au": 21.0, "Zn": 11.0}}, "structure": {"cell": {"a": 9.07, "c": 5.444}, "sites": [["Sc", "2a", 0, 0, 0], ["Au", "8i", 0.317, 0, 0], ["Au", "8j", 0.2797, 0.5, 0], ["Zn", "8f", 0.25, 0.25, 0.25]], "relaxed_in": "r²SCAN", "starting_structure": "a guess, made by putting other elements into a known structure and scaling its cell"}, "ground_state": {"method": "r²SCAN", "program": "our DFT code", "energy_above_hull_meV_per_atom": 56, "magnetic_order": "none"}, "run_times": {"this_property": ["Our DFT code, r²SCAN single point with Bader charges (13 atoms, 384 k-points): 45 s on 4 vCPUs (Intel Xeon)."]}}